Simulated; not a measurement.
{"formula": "InTaF6", "space_group": "P1", "property": "orbital make-up of the electronic states", "method": {"name": "r²SCAN, with Löwdin's projections of the states", "program": "our DFT code", "known_error": "In our tests on 61 crystals, our DFT code and VASP agreed within 0.05 eV on a centre and 1 point on a share nine times in ten, but another choice of orbitals often changes a share by 10 to 60% of itself, and typically moves a centre by 0.1 eV, or by 0.3 for an early metal's d and 0.7 for a metal's p."}, "notes": ["Our DFT code projects the states on free atoms' orbitals, made orthogonal by Löwdin's method, and our own script averages over energy, so counts and shares are approximate.", "A shell's centre is the mean energy of the middle 80% of its filled states, over all its element's atoms, and its marks are the means around their 10% and 90% points. Its count includes its share of the bonds, so a formally empty shell has one too.", "What a shell has below the lowest energy that is counted, as in the 2s bands of N, O and F, is left out, so its count can be short.", "Energies are from the valence-band top, and states are counted down to −12 eV, or −17 for In 5s. A shell may have gaps between its marks, so its centre is a mean and needn't be a level. Weight in a distant band can pull a mark far out, and the centre too.", "The shares of the highest filled and the lowest empty state are means over any states that are degenerate with them. Those within 0.3 eV can differ, since a flatter band nearby can outweigh that state.", "The rest of the states lies in shells that aren't named, such as most elements' outer s, or in no orbital, as between the atoms. Most metals' empty p shells aren't projected on, so their neighbours' counts and shares take in part of that weight.", "These states are calculated without spin–orbit coupling, which would split In 5p and Ta 5d.", "The remaining notes are on the crystal's structure and ground state.", "The gap of a halide in r²SCAN is typically 25 to 35% too narrow, by our tests.", "With spin–orbit coupling a gap in r²SCAN is usually too narrow, so it needn't be nearer the real one than the gap without."], "values": {"filled_shells": {"In 5s": {"electrons_per_atom": 1.9, "centre_eV": -0.57, "lower_mark_eV": -3.9, "upper_mark_eV": -0.2}, "In 5p": {"electrons_per_atom": 0.3, "centre_eV": -4.64, "lower_mark_eV": -6.2, "upper_mark_eV": -3.0}, "Ta 5d": {"electrons_per_atom": 2.0, "centre_eV": -5.62, "lower_mark_eV": -6.2, "upper_mark_eV": -5.0}, "F 2p": {"electrons_per_atom": 5.5, "centre_eV": -4.14, "lower_mark_eV": -5.9, "upper_mark_eV": -3.1}}, "shares_within_0.3_eV_of_the_valence_band_top_percent": {"In 5s": 83, "F 2p": 13, "Ta 5d": 1, "In 5p": 1, "the rest": 2}, "shares_within_0.3_eV_of_the_conduction_band_bottom_percent": {"Ta 5d": 72, "F 2p": 21, "In 5p": 3, "the rest": 4}, "shares_of_the_highest_filled_state_percent": {"In 5s": 84, "F 2p": 15, "the rest": 1}, "shares_of_the_lowest_empty_state_percent": {"Ta 5d": 64, "In 5p": 16, "F 2p": 16, "the rest": 4}}, "structure": {"cell": {"a": 5.101, "b": 5.101, "c": 5.106, "alpha": 95.93, "beta": 95.88, "gamma": 95.68}, "sites": [["In", "1a", 0, 0, 0], ["Ta", "1a", 0.5097, 0.5145, 0.4759], ["F", "1a", 0.1985, 0.3135, 0.5531], ["F", "1a", 0.3128, 0.6034, 0.1644], ["F", "1a", 0.4264, 0.8262, 0.6745], ["F", "1a", 0.597, 0.2031, 0.2762], ["F", "1a", 0.7113, 0.4345, 0.787], ["F", "1a", 0.8211, 0.7119, 0.3859]], "relaxed_in": "r²SCAN", "starting_structure": "a guess, made by putting other elements into another crystal's structure, and relaxing or resizing it with learned potentials"}, "ground_state": {"method": "r²SCAN", "program": "our DFT code", "energy_above_hull_meV_per_atom": 0, "magnetic_order": "none"}, "run_times": {"this_property": ["Our DFT code, r²SCAN single point with density of states (8 atoms, 5×5×5 k-mesh, 11×11×11 k-mesh for the density of states): 37 s on 16 vCPUs (AMD EPYC)."]}}